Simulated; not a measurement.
{"series": "The slip by [1 0 0] on (0 1 0) in D0₂₂ crystals", "what_changes": "the crystal", "about": "These values are gathered from the members' own records, and the series may have further members that aren't given here. A pair of members is compared in the methods that have both. The methods disagree on it if two put it in opposite orders, each by more than any stated margin, and it's otherwise too close to tell if one is within that margin. Signs are counted likewise. A percentage is null where the mean size is within the margin. Agreement between methods doesn't show that they're right.", "quantities": [{"quantity": "the highest energy on the straight path, in mJ/m²", "methods_and_checks": ["r²SCAN relaxed a member in the DFT code, with plane waves and PAW, and any other functional is a single point on that structure, scaled to its own volume but for HSE06 and TASK. The energy of slip hasn't been checked against measurements."], "members": [{"member": "TiAl3", "note": "r²SCAN gave atoms moments of up to 0.48 μB, though the host isn't a magnet. It tends to overstate metals' magnetism.", "r2SCAN": 2317.0, "PBEsol": 2240.0, "RPBE": 2002.0, "LDA": 2303.0}, {"member": "TaAl3", "r2SCAN": 2354.0, "PBEsol": 2191.0, "RPBE": 1947.0, "LDA": 2256.0}], "agreement": {"margin": 5.0, "all methods": {"on_each_member's_sign": {"agree": 2, "disagree": 0}, "on_each_pair's_order": {"agree": 0, "disagree": 1}}, "PBEsol against r2SCAN": {"on_each_member's_sign": {"agree": 2, "disagree": 0}, "on_each_pair's_order": {"agree": 0, "disagree": 1}, "mean_difference": -120.0, "mean_absolute_difference_as_percent_of_the_mean_size": 5.1, "mean_absolute_difference_in_changes_between_members_as_percent_of_their_mean_size": 232.4}, "RPBE against r2SCAN": {"on_each_member's_sign": {"agree": 2, "disagree": 0}, "on_each_pair's_order": {"agree": 0, "disagree": 1}, "mean_difference": -361.0, "mean_absolute_difference_as_percent_of_the_mean_size": 15.5, "mean_absolute_difference_in_changes_between_members_as_percent_of_their_mean_size": 248.6}, "LDA against r2SCAN": {"on_each_member's_sign": {"agree": 2, "disagree": 0}, "on_each_pair's_order": {"agree": 0, "disagree": 1}, "mean_difference": -56.0, "mean_absolute_difference_as_percent_of_the_mean_size": 2.4, "mean_absolute_difference_in_changes_between_members_as_percent_of_their_mean_size": 227.0}}}]}